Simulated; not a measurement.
{"material": "perovskite SrTiO₃ with 1 Na for Sr and 1 Ta for Ti in 8 formula units, with its cations in a quasi-random order, stress-free", "wanted": "its energy against competing phases", "series": ["perovskite SrTiO₃ with 1 M for Sr and 1 Ta for Ti in 8 formula units, with its cations in a quasi-random order, stress-free: M changes", "perovskite SrTiO₃ with n times 1 Na for Sr and 1 Ta for Ti, with its cations in a quasi-random order, stress-free: the share changes", "perovskite SrTiO₃ with 1 Na for Sr and 1 M for Ti in 8 formula units, with its cations in a quasi-random order, stress-free: M changes", "perovskite SrTiO₃ with 1 Na for Sr in 8 formula units, made neutral, with its cations in a quasi-random order, stress-free: what makes it neutral changes", "perovskite ATiO₃ with 1 Na for A and 1 Ta for Ti in 8 formula units, with its cations in a quasi-random order, stress-free: A changes"], "method": "Plane-wave PAW DFT in VASP 6.6.1 (a patched build, r10 and r13), at 0 K and without spin, in a neutral periodic cell, Sr₇NaTi₇TaO₂₄. It has a cutoff of 600 eV, mostly the GW potentials, a correction for Pulay stress, and 8 k-points, moved a quarter of a step off Γ. Its cations' order is the one in that cell whose pair correlations are nearest to a random alloy's. The learned potential PET-MAD searched for distortions from 34 shaken starts, and PBEsol relaxed its lowest 3 minima and went on from the lowest. Each functional relaxed the atoms and the lattice itself, and went on downhill wherever a vibration at Γ was unstable, alone or with a strain, whose stiffness was taken from the learned potential. So only distortions with this cell's period were tried. Each other phase has its own search and relaxations, in a cell and on a k-mesh of its own. HSE06's energies are for the r²SCAN+rVV10 structures, as PBEsol's on a fine k-mesh plus the hybrid's change from it on a coarse one.", "definitions": "A formula unit is that of the undoped host, SrTiO₃, with its share of any added or missing atoms. Energies have no zero-point or thermal part, and no surfaces. A cell's framework is the bonds of the cations on Ti's sites, up to 1.3 times each one's mean length. The cell counts as its phase while it keeps most of the ideal framework's bonds, gains few others, and keeps roughly its shape, so it may be tilted, distorted, or rebuilt around a dopant. Coordinations are Hoppe's effective ones. Other compounds of these elements, which weren't tried, may lie lower.", "known_errors": ["These energies have no check against measurements for such oxides.", "In four cases, finer k-meshes moved these energies by up to 1.5 meV per formula unit (6% of that difference), and HSE06's by up to 4 meV (1% of that one).", "A doped cell is one arrangement, and not an average over them. So the arrangement, and the cell's shape, can decide the sign of a change, and of a trend with the share.", "The learned potential slightly favours polar forms. Of the first 135 cells that were searched again from another seed, two ended lower, by 1 and 4 meV per formula unit. "], "a_formula_unit_could_split_into": {"perovskite SrTiO₃": 0.875, "perovskite NaTaO₃": 0.125}, "its energy over the compounds into which it could split, in meV per formula unit": {"r²SCAN+rVV10": 42.2, "PBEsol": 29.2, "LDA": 38.8, "HSE06": 31.6, "methods_agree_on_the_sign": "yes"}, "each_phase_in_r²SCAN+rVV10": {"perovskite": {"space_group": "Cm", "a_b_c_A": [3.897, 3.907, 3.907], "volume_per_formula_unit_A3": 59.48, "mean_bond_A_and_coordination": {"Sr": [2.723, 11.2], "Na": [2.718, 10.3], "Ti": [1.947, 5.8], "Ta": [1.97, 6.0]}, "framework's_bonds": {"ideal": 48, "lost": 0, "new": 0}, "largest_shift_from_an_ideal_site_A": 0.31, "HSE06_gap_eV": 3.55}, "perovskite SrTiO₃": {"space_group": "Cc", "a_b_c_A": [3.899, 3.899, 3.894], "volume_per_formula_unit_A3": 59.2, "mean_bond_A_and_coordination": {"Sr": [2.743, 11.7], "Ti": [1.949, 5.9]}, "framework's_bonds": {"ideal": 24, "lost": 0, "new": 0}, "largest_shift_from_an_ideal_site_A": 0.13, "HSE06_gap_eV": 3.49}, "perovskite NaTaO₃": {"space_group": "Pnma", "a_b_c_A": [3.866, 3.866, 3.871], "volume_per_formula_unit_A3": 57.84, "mean_bond_A_and_coordination": {"Na": [2.517, 7.7], "Ta": [1.979, 6.0]}, "framework's_bonds": {"ideal": 24, "lost": 0, "new": 0}, "largest_shift_from_an_ideal_site_A": 0.43, "HSE06_gap_eV": 4.28}}, "run_times": ["a search with the learned potential PET-MAD, 3 runs (20 to 40 atoms): 101 to 474 s each on 16 vCPUs (AMD EPYC).", "PBEsol relaxation in VASP, 4 runs (40 atoms): 344 to 684 s each on 32 vCPUs (AMD EPYC).", "PBEsol forces on displaced atoms in VASP, 8 runs (40 atoms): 1,538 to 2,584 s each on 32 vCPUs (AMD EPYC, Intel Xeon).", "r²SCAN+rVV10 relaxation in VASP, 3 runs (40 atoms): 794 to 1,650 s each on 32 vCPUs (AMD EPYC).", "PBEsol permittivity and Born charges by perturbation theory in VASP, 2 runs (40 atoms): 1,041 to 1,953 s each on 32 vCPUs (AMD EPYC).", "r²SCAN+rVV10 forces on displaced atoms in VASP, 8 runs (40 atoms): 848 to 1,214 s each on 32 vCPUs (AMD EPYC, Intel Xeon).", "r²SCAN+rVV10 forces on a crystal that slides across the grid in VASP, 4 runs (20 to 40 atoms): 260 to 1,666 s each on 16 vCPUs (AMD EPYC, Intel Xeon).", "r²SCAN+rVV10 relaxation under constant forces in VASP, 9 runs (40 atoms): 998 to 2,328 s each on 32 vCPUs (AMD EPYC, Intel Xeon).", "r²SCAN+rVV10 levels on a fine mesh in VASP (40 atoms): 1,027 s on 32 vCPUs (AMD EPYC).", "PBEsol relaxation under constant forces in VASP, 2 runs (40 atoms): 546 to 1,061 s each on 32 vCPUs (AMD EPYC).", "PBEsol levels on a fine mesh in VASP, 2 runs (40 atoms): 602 to 632 s each on 32 vCPUs (AMD EPYC).", "LDA relaxation in VASP (40 atoms): 462 s on 32 vCPUs (AMD EPYC).", "LDA forces on displaced atoms in VASP, 3 runs (40 atoms): 465 to 939 s each on 32 vCPUs (AMD EPYC, Intel Xeon).", "LDA permittivity and Born charges by perturbation theory in VASP (40 atoms): 2,156 s on 32 vCPUs (Intel Xeon).", "LDA relaxation under constant forces in VASP, 2 runs (40 atoms): 835 s each on 32 vCPUs (AMD EPYC, Intel Xeon).", "LDA levels on a fine mesh in VASP (40 atoms): 883 s on 32 vCPUs (AMD EPYC).", "HSE06 single point in VASP, 3 runs (20 to 40 atoms): 371 to 2,311 s each on 32 vCPUs (AMD EPYC).", "dielectric-dependent hybrid single point in VASP (40 atoms): 1,346 s on 32 vCPUs (Intel Xeon).", "PBEsol relaxation in VASP, 5 runs (20 atoms): 74 to 316 s each on 16 vCPUs (AMD EPYC, Intel Xeon).", "PBEsol forces on displaced atoms in VASP, 4 runs (20 atoms): 404 to 1,289 s each on 16 vCPUs (AMD EPYC, Intel Xeon).", "r²SCAN+rVV10 relaxation in VASP, 3 runs (20 atoms): 293 to 1,237 s each on 16 vCPUs (AMD EPYC).", "PBEsol permittivity and Born charges by perturbation theory in VASP, 2 runs (20 atoms): 524 to 1,308 s each on 16 vCPUs (AMD EPYC).", "r²SCAN+rVV10 forces on displaced atoms in VASP, 6 runs (20 atoms): 590 to 849 s each on 16 vCPUs (AMD EPYC).", "LDA relaxation in VASP, 2 runs (20 atoms): 160 to 856 s each on 16 vCPUs (AMD EPYC).", "LDA forces on displaced atoms in VASP, 3 runs (20 atoms): 135 to 421 s each on 16 vCPUs (AMD EPYC).", "PBEsol levels on a fine mesh in VASP, 2 runs (20 atoms): 158 to 176 s each on 16 vCPUs (AMD EPYC)."]}